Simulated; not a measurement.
{"series": "Adsorption of SiMe3Cl on bare HfO₂", "what_changes": "its form and face", "about": "These values are gathered from the members' own records, and the series may have further members that aren't given here. A pair of members is compared in the methods that have both. The methods disagree on it if two put it in opposite orders, each by more than any stated margin, and it's otherwise too close to tell if one is within that margin. Signs are counted likewise. A percentage is null where the mean size is within the margin. Agreement between methods doesn't show that they're right.", "quantities": [{"quantity": "adsorption energy, in eV", "methods_and_checks": ["Plane-wave PAW DFT, with one adsorbate in a periodic slab's cell. A learned potential proposed the poses, r²SCAN+rVV10 relaxed the best, and the other functionals took its lowest structure, which they relaxed again on metals and left as it was elsewhere, so another form may be lower in them. Each value is for the lowest structure found in which the adsorbate stays whole, counted from the clean slab and the free adsorbate, and is negative for binding. A member that reacted in every start, or in effect in its lowest structure, is missing. Reactions weren't searched for and no barrier was calculated, so a member with no remark on a lower product may be only metastable too. Members can also differ in their cell, as each one's coverage shows, and unlike surfaces in their slab's thickness and in how fully they're ended."], "members": [{"member": "bare monoclinic HfO₂(-111)", "note": "0.8 per nm²; Cl bonded to the surface's Hf at 2.95 Å; the search also met a lower product of a reaction, at -2.52 eV in r²SCAN+rVV10; its class is unchecked against measurements", "r²SCAN+rVV10": -0.87, "rev-vdW-DF2": -0.68, "RPBE-D3": -0.63, "HSE06-D3": -1.0, "ωB97M-V": -0.92}, {"member": "bare monoclinic HfO₂(001)", "note": "0.9 per nm²; Cl bonded to the surface's Hf at 2.62 Å, with 1 Hf–O bond of the slab opened; counted from a metastable form of the clean slab; the search also met a lower product of a reaction, at -3.11 eV in r²SCAN+rVV10; its class is unchecked against measurements", "r²SCAN+rVV10": -1.39, "rev-vdW-DF2": -1.12, "RPBE-D3": -0.99, "HSE06-D3": -1.56, "ωB97M-V": -1.38}, {"member": "bare amorphous HfO₂", "note": "0.8 per nm²; Cl bonded to the surface's Hf at 2.67 Å; the search also met a lower product of a reaction, at -3.01 eV in r²SCAN+rVV10; its class is unchecked against measurements", "r²SCAN+rVV10": -1.08, "rev-vdW-DF2": -0.94, "RPBE-D3": -0.88, "HSE06-D3": -1.22, "ωB97M-V": -1.14}], "agreement": {"margin": 0.05, "all methods": {"on_each_member's_sign": {"agree": 3, "disagree": 0}, "on_each_pair's_order": {"agree": 3, "disagree": 0}}, "rev-vdW-DF2 against r²SCAN+rVV10": {"on_each_member's_sign": {"agree": 3, "disagree": 0}, "on_each_pair's_order": {"agree": 3, "disagree": 0}, "mean_difference": 0.2, "mean_absolute_difference_as_percent_of_the_mean_size": 18.0, "mean_absolute_difference_in_changes_between_members_as_percent_of_their_mean_size": 25.0}, "RPBE-D3 against r²SCAN+rVV10": {"on_each_member's_sign": {"agree": 3, "disagree": 0}, "on_each_pair's_order": {"agree": 3, "disagree": 0}, "mean_difference": 0.28, "mean_absolute_difference_as_percent_of_the_mean_size": 25.1, "mean_absolute_difference_in_changes_between_members_as_percent_of_their_mean_size": 38.5}, "HSE06-D3 against r²SCAN+rVV10": {"on_each_member's_sign": {"agree": 3, "disagree": 0}, "on_each_pair's_order": {"agree": 3, "disagree": 0}, "mean_difference": -0.147, "mean_absolute_difference_as_percent_of_the_mean_size": 13.2, "mean_absolute_difference_in_changes_between_members_as_percent_of_their_mean_size": 7.7}, "ωB97M-V against r²SCAN+rVV10": {"on_each_member's_sign": {"agree": 3, "disagree": 0}, "on_each_pair's_order": {"agree": 3, "disagree": 0}, "mean_difference": -0.0333, "mean_absolute_difference_as_percent_of_the_mean_size": 3.6, "mean_absolute_difference_in_changes_between_members_as_percent_of_their_mean_size": 13.5}}}]}